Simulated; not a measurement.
{"formula": "Ti4BTe2", "space_group": "I4/m", "property": "orbital make-up of the electronic states", "method": {"name": "r²SCAN, with Löwdin's projections of the states", "program": "our DFT code", "known_error": "In our tests on 61 crystals, our DFT code and VASP agreed within 0.05 eV on a centre and 1 point on a share nine times in ten, but another choice of orbitals often changes a share by 10 to 60% of itself, and typically moves a centre by 0.1 eV, or by 0.3 for an early metal's d and 0.7 for a metal's p."}, "notes": ["Our DFT code projects the states on free atoms' orbitals, made orthogonal by Löwdin's method, and our own script averages over energy, so counts and shares are approximate.", "A shell's centre is the mean energy of the middle 80% of its filled states, over all its element's atoms, and its marks are the means around their 10% and 90% points. Its count includes its share of the bonds, so a formally empty shell has one too.", "Energies are from the Fermi level, and states are counted down to −17 eV. A shell may have gaps between its marks, so its centre is a mean and needn't be a level. Weight in a distant band can pull a mark far out, and the centre too.", "Densities of states are of both spins, and are converged to about 5%, except beside narrow peaks and in dips. Those at the Fermi level are averaged over about 0.1 eV, so beside a steep edge they take in its tail.", "The rest of the states lies in shells that aren't named, such as most elements' outer s, or in no orbital, as between the atoms. Most metals' empty p shells aren't projected on, so their neighbours' counts and shares take in part of that weight.", "These states are calculated without spin–orbit coupling, which would split Te 5p.", "The remaining notes are on the crystal's structure and ground state.", "r²SCAN can give a metal moments that are too large, or that the real one lacks, and can choose the wrong order."], "caution": "Some of these results are doubtful; see the notes after them.", "values": {"filled_shells": {"Ti 3d": {"electrons_per_atom": 3.0, "centre_eV": -1.83, "lower_mark_eV": -5.3, "upper_mark_eV": -0.5}, "B 2p": {"electrons_per_atom": 2.6, "centre_eV": -3.36, "lower_mark_eV": -6.7, "upper_mark_eV": -1.9}, "Te 5s": {"electrons_per_atom": 1.7, "centre_eV": -12.76, "lower_mark_eV": -13.4, "upper_mark_eV": -10.2}, "Te 5p": {"electrons_per_atom": 4.5, "centre_eV": -4.46, "lower_mark_eV": -6.2, "upper_mark_eV": -2.4}}, "states_at_the_fermi_level_per_eV_per_atom": 0.31, "mean_states_per_eV_per_atom_in_ranges_from_the_fermi_level": {"−1.5 to 0 eV": 0.74, "−0.3 to 0 eV": 0.2, "0 to 0.3 eV": 0.64, "0 to 1.5 eV": 0.81}, "shares_at_the_fermi_level_percent": {"Ti 3d": 86, "Te 5p": 4, "B 2p": 2, "the rest": 8}, "states_at_the_fermi_level_per_eV_per_atom_of_its_element": {"Ti 3d": 0.46, "B 2p": 0.041, "Te 5s": 0.004, "Te 5p": 0.039}}, "structure": {"cell": {"a": 10.196, "c": 4.788}, "sites": [["Ti", "8h", 0.0717, 0.1781, 0], ["Ti", "8h", 0.3071, 0.419, 0], ["B", "4e", 0, 0, 0.3075], ["Te", "8h", 0.1454, 0.6451, 0]], "relaxed_in": "r²SCAN", "starting_structure": "a guess, made by putting other elements into another crystal's structure, and relaxing or resizing it with learned potentials"}, "ground_state": {"method": "r²SCAN", "program": "our DFT code", "energy_above_hull_meV_per_atom": 51, "magnetic_order": "antiferromagnetic"}, "notes_on_the_results": {"notes": ["Averaged over about 0.1 eV, the curve that gives the ranges' means has 0.527 at its own Fermi level, so the figures at the Fermi level depend much on how the states are smeared and sampled.", "Within 1.5 eV of the Fermi level the density of states, per eV and atom and averaged over about 0.1 eV, is highest (1.19) at −0.95 eV. It stays above half of that from −1.38 to −0.33 eV. Within 1.5 eV of the Fermi level it is lowest (0.20) at −0.15 eV."]}, "run_times": {"this_property": ["Our DFT code, r²SCAN single point with density of states (28 atoms, 128 k-points, 686-point k-mesh for the density of states, spin-polarised): 4.8 min on 16 vCPUs (AMD EPYC)."]}}